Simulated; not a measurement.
{"formula": "LuY15O24", "space_group": "C2", "property": "elastic stiffness", "method": {"name": "r²SCAN, from the stresses under strains of about 1% with the atoms relaxed, at 0 K", "program": "dft", "known_error": "In our tests of r²SCAN on semiconductors and insulators without moments, the bulk modulus was typically 6% from the measured one (167 crystals), and the shear modulus 4%, mostly too high (57)."}, "notes": ["The constants are the independent ones, in Voigt's notation, with x along a and y in the plane of a and b.", "The first three moduli are a polycrystal's, as Hill's means of Reuss's and Voigt's bounds, and they give the sound speeds and the Debye temperature. The hydrostatic bulk modulus is a single crystal's, in the limit of zero pressure. The minimum conductivity is Cahill's estimate of what vibrations alone would carry in the same solid fully disordered, at high temperature, and isn't the crystal's.", "An elastically stable crystal can still have unstable vibrations.", "The remaining notes are on the crystal's structure and ground state.", "The gap in r²SCAN is typically 20 to 30% too narrow, by our tests."], "values": {"bulk_modulus_GPa": 150, "shear_modulus_GPa": 66.6, "young_modulus_GPa": 174, "poisson_ratio": 0.31, "elastically_stable": true, "elastic_constants_GPa": {"C11": 243, "C12": 112, "C13": 93.7, "C22": 224, "C23": 113, "C33": 244, "C44": 76.0, "C55": 55.8, "C66": 74.3, "C15": 0.1, "C25": 0.0, "C35": -0.1, "C46": -0.1}, "density_g_per_cm3": 5.29, "hydrostatic_bulk_modulus_GPa": 150, "bulk_modulus_bounds_GPa": [150, 150], "shear_modulus_bounds_GPa": [65.9, 67.3], "universal_anisotropy_index": 0.11, "bulk_over_shear_modulus": 2.25, "young_moduli_along_x_y_z_GPa": [179, 148, 179], "linear_compressibilities_along_x_y_z_per_TPa": [2.23, 2.23, 2.21], "longitudinal_sound_speed_km_per_s": 6.72, "transverse_sound_speed_km_per_s": 3.55, "mean_sound_speed_km_per_s": 3.97, "debye_temperature_K": 480, "minimum_lattice_thermal_conductivity_W_per_m_K": 1.3}, "structure": {"cell": {"a": 14.973, "b": 10.594, "c": 10.593, "beta": 134.95}, "sites": [["Lu", "2a", 0, 0.0005, 0], ["Y", "2a", 0, 0.4996, 0], ["Y", "2b", 0, 0.4345, 0.5], ["Y", "2b", 0, 0.9348, 0.5], ["Y", "4c", 0.0001, 0.2166, 0.2495], ["Y", "4c", 0.0008, 0.7181, 0.25], ["Y", "4c", 0.2169, 0.9677, 0.9676], ["Y", "4c", 0.218, 0.467, 0.4684], ["Y", "4c", 0.2496, 0.2166, 0.2816], ["Y", "4c", 0.2494, 0.7179, 0.2168], ["O", "4c", 0.0964, 0.8492, 0.9893], ["O", "4c", 0.0985, 0.0874, 0.7078], ["O", "4c", 0.0985, 0.3469, 0.2077], ["O", "4c", 0.0985, 0.5874, 0.4892], ["O", "4c", 0.1284, 0.0741, 0.2777], ["O", "4c", 0.1302, 0.358, 0.7821], ["O", "4c", 0.1298, 0.5773, 0.9779], ["O", "4c", 0.1301, 0.858, 0.479], ["O", "4c", 0.139, 0.1182, 0.0201], ["O", "4c", 0.1407, 0.315, 0.5203], ["O", "4c", 0.1413, 0.6185, 0.2615], ["O", "4c", 0.1411, 0.8153, 0.7622]], "relaxed_in": "r²SCAN", "starting_structure": "a guess, made by putting other elements into another crystal's structure, and relaxing or resizing it with learned potentials"}, "ground_state": {"method": "r²SCAN", "program": "dft", "energy_above_hull_meV_per_atom": 1, "magnetic_order": "none"}, "run_times": {"this_property": ["r²SCAN relaxation in a fixed cell for the elastic constants, 9 runs (40 atoms, 32 k-points): from 44 s (3 steps) to 84 s (4 steps) on 16 vCPUs (AMD EPYC), summing to 9.7 min."]}}